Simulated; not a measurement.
{"property": "migration barrier, by several methods", "host": "CaO", "host_structure": "rock-salt", "defect": "vacancy of Ca", "charge": -2, "unpaired_electrons": 0, "definition": "One hop of an atom of Ca into the fully charged vacancy, over the shortest distance between two sites of that element (in r²SCAN's perfect crystal, 3.39 Å), counted from the lower of its two ends. It had one elastic band, and no other path or form was sought, so it needn't be the barrier to long-range diffusion. That charge needn't be the stable one.", "in_every_method": "The structures are r²SCAN's, in fixed supercells on the host's r²SCAN lattice, and the other methods' values are at those. A method shares the doubts of those that it builds on. There is no zero-point, thermal or spin–orbit term, and the two functionals have no added dispersion term. The supercells have no spin polarisation. A charged cell has a uniform background, and no correction, which would nearly cancel in a barrier.", "check_against_measurements": "The measured barriers were in cubic halides, LiH, MgO and SrTiO₃, and all but one were under 1 eV, so they say little of other oxides, nitrides or higher charges, whose errors may be several times as large.", "methods": [{"method": "r²SCAN", "program": "dft", "how": "Plane-wave PAW DFT at 520 eV, in 216 sites. The structures were relaxed with Γ alone, and the value is from single points with one mean-value k-point.", "known_error": "It missed 18 measured barriers of vacancies in simple salts and oxides by 0.10 eV on average (at worst 0.34 too low).", "barrier_eV": 2.02, "energies_of_the_band's_images_as_relaxed_eV": [0.0, 0.42, 1.53, 2.01, 1.53, 0.42, 0.0]}, {"method": "HSE06", "program": "dft", "how": "r²SCAN's value, plus the change from r²SCAN to HSE06 in self-consistent single points, in 64 sites at 520 eV with one mean-value k-point.", "known_error": "It missed 18 measured barriers of vacancies in simple salts and oxides by 0.12 eV on average (at worst 0.38 too low).", "barrier_eV": 1.99}, {"method": "RPA+ on r²SCAN's orbitals", "program": "dft", "how": "r²SCAN's value, plus the change from r²SCAN to exact exchange with random-phase correlation and a local short-range correction, evaluated once on r²SCAN's orbitals. That is for the whole cell of 64 sites at 500 eV, without the cores' correlation, at the one k-point (½, ½, 0).", "known_error": "It missed 18 measured barriers of vacancies in simple salts and oxides by 0.09 eV on average (at worst 0.33 too low). Another k-point moved its change by up to 0.24 eV in a test with a small gap, and by 0.03 or less in four others.", "barrier_eV": 2.19, "each_run_with_its_scf": ["9.1 minutes on 32 vCPUs, with 16 GiB", "11.5 minutes on 32 vCPUs, with 16 GiB"]}, {"method": "RPA+ on HSE06's orbitals", "program": "dft", "how": "HSE06's value, plus the change from HSE06 to exact exchange with random-phase correlation and a local short-range correction, evaluated once on HSE06's orbitals. That is for the whole cell of 64 sites at 500 eV, without the cores' correlation, at the one k-point (½, ½, 0).", "known_error": "It missed 18 measured barriers of vacancies in simple salts and oxides by 0.09 eV on average (at worst 0.34 too low). Other k-points moved its change by up to 0.05 eV in five hops in Si and Ge.", "barrier_eV": 2.18, "each_run_with_its_scf": ["11.3 minutes on 32 vCPUs, with 18 GiB", "10.8 minutes on 32 vCPUs, with 17 GiB"]}, {"method": "CCSD(T) embedded in RPA+", "program": "dft", "how": "The value in RPA+ on HSE06's orbitals, plus the change when coupled cluster with singles, doubles and perturbative triples replaces it for 64 electrons on and around 1 Ca and 7 O, in the same cell and at the same k-point. It keeps about 8 to 11 virtual natural orbitals for each occupied one, with an MP2 correction for more. The rest of the crystal stays in RPA+.", "known_error": "It missed 18 measured barriers of vacancies in simple salts and oxides by 0.09 eV on average (at worst 0.34 too low). A larger region or more virtual orbitals moved it by up to 0.03 eV in five simple closed-shell hops.", "barrier_eV": 2.18, "each_run_with_its_scf_and_rpa": ["40.3 minutes on 32 vCPUs, with 42 GiB", "47.7 minutes on 32 vCPUs, with 43 GiB"]}], "warnings_in_those_runs": {"correlation_precision": "With these settings, the correlated method runs partly below double precision."}, "structures": {"about": "r²SCAN's places in the smaller cell, in Å, of the atoms near the change, at the minimum and then at the saddle, where like atoms are paired by nearness. A star marks CCSD(T)'s region.", "unit_cell_ang": [[4.794, 0.0, 0.0], [0.0, 4.794, 0.0], [0.0, 0.0, 4.794]], "supercell_ang": [[9.588, 0.0, 0.0], [0.0, 9.588, 0.0], [0.0, 0.0, 9.588]], "atoms": ["Ca* 0.00 0.00 0.00 → 0.38 1.13 1.14", "O* 0.00 -0.22 2.33 → -0.07 -0.30 2.57", "O* 0.00 2.33 -0.22 → -0.07 2.57 -0.30", "O* 2.40 -0.06 -0.06 → 2.38 0.05 0.05", "O* -2.40 -0.06 -0.06 → -2.51 -0.01 -0.01", "O* 0.00 -0.09 -2.46 → 0.00 -0.06 -2.58", "O* 0.00 -2.46 -0.09 → 0.00 -2.58 -0.06", "O* 2.55 2.33 2.33 → 2.38 2.22 2.22", "Ca 2.33 0.00 2.33 → 2.52 -0.17 2.43", "Ca 2.33 2.33 0.00 → 2.52 2.43 -0.17", "Ca -2.33 0.00 2.33 → -2.40 -0.08 2.34", "Ca -2.33 2.33 0.00 → -2.40 2.34 -0.08"]}, "run_times": ["r²SCAN relaxation of the crystal, in the DFT code (8 atoms): 11 s on 16 vCPUs (AMD EPYC).", "r²SCAN relaxation, in the DFT code, 4 runs (63 to 215 atoms): 11 to 43 s each on 16 vCPUs (AMD EPYC).", "r²SCAN elastic band, in the DFT code, 2 runs (63 to 215 atoms): 43 to 106 s each on 32 vCPUs (AMD EPYC).", "r²SCAN single point, in the DFT code, 4 runs (63 to 215 atoms): 7 to 60 s each on 16 vCPUs (AMD EPYC).", "HSE06 single point, in the DFT code, 2 runs (63 atoms): 22 to 33 s each on 16 vCPUs (AMD EPYC).", "RPA+ single point on r²SCAN's orbitals, in the DFT code, 2 runs (63 atoms): 545 to 691 s each on 32 vCPUs (AMD EPYC).", "RPA+ single point on HSE06's orbitals, in the DFT code, 2 runs (63 atoms): 647 to 678 s each on 32 vCPUs (AMD EPYC).", "CCSD(T) within RPA+ single point on HSE06's orbitals, in the DFT code, 2 runs (63 atoms): 2,420 to 2,866 s each on 32 vCPUs (AMD EPYC)."]}